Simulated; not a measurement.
{"formula": "Zr5Mn4Pd", "space_group": "P4/mmm", "property": "magnetocrystalline anisotropy and orbital moments", "method": {"name": "r²SCAN with spin–orbit coupling, in the projected form, by second variation, summed by tetrahedra", "program": "dft", "known_error": "On 20 ferromagnetic metals in our tests, given their measured structures and orders, it had the measured easy direction for 16 and the anisotropy constant within a factor of two for 10, but another order can reverse its sign. r²SCAN has no unique form for spins that can tilt. On 60 random magnets with small cells, in the DFT code but with smearing, older PAW data and coarser k-meshes, the spin–orbit part in its multicollinear form, which we trust less, differed from the projected form's by a median of 21%, and had the other sign for 6. In the projected form, second variation came within 10% of self-consistent runs for 56 of the 58 of those that had both."}, "notes": ["The anisotropy is for 0 K, and includes the dipolar energy. We haven't tested the orbital moments against measurements.", "The remaining notes are on the crystal's structure and ground state.", "r²SCAN can give a metal moments that are too large, or that the real one lacks, and can choose the wrong order.", "r²SCAN's large moments on Mn made several metals' volumes over 5% too large in our tests."], "caution": "The crystal's structure or ground state is in some doubt; see the notes after the results.", "structure": {"cell": {"a": 3.121, "c": 19.384}, "sites": [["Zr", "1a", 0, 0, 0], ["Zr", "2g", 0, 0, 0.2037], ["Zr", "2g", 0, 0, 0.4021], ["Mn", "2h", 0.5, 0.5, 0.1002], ["Mn", "2h", 0.5, 0.5, 0.3047], ["Pd", "1d", 0.5, 0.5, 0.5]], "relaxed_in": "r²SCAN", "starting_structure": "a guess, made by putting other elements into a known structure and scaling its cell"}, "values": {"anisotropy_constant_MJ_per_m3": 0.32, "anisotropy_energy_meV_per_magnetic_atom": 0.094, "easy_axis": "c", "direction_is_clear_of_the_k_point_error": true, "orbital_moments_μB": {"spins along c": {"Zr2": -0.031, "Zr3": -0.018, "Mn1": -0.005, "Mn2": -0.004, "Pd": 0.004}, "spins along a": {"Zr2": -0.018, "Zr3": -0.009, "Mn1": 0.0, "Mn2": 0.0, "Pd": 0.009}}}, "ground_state": {"method": "r²SCAN", "program": "dft", "energy_above_hull_meV_per_atom": 106, "magnetic_order": "antiferromagnetic", "kind_of_order_is_decided_in_this_method": false}, "notes_on_the_results": {"notes": ["In the calculated order, spins are parallel out to 3.12 Å, and opposed in all of the Mn1–Mn1 pairs at 3.89 Å and in none of the Mn1–Mn2 pairs at 3.96 Å. An element's sites are numbered as they come in the structure. The real crystal's pattern can be another.", "Spin–orbit coupling is added to the collinear state by second variation. In r²SCAN the spin moments within atomic spheres are Zr2 ±0.67, Zr3 ±0.51, Mn1 ±3.72, Mn2 ±3.66, Pd ±0.08 μB. The magnetic atoms are taken to be those of Mn1 and Mn2.", "The easy axis is c. Spins at right angles to it, along a, cost 0.094 meV per magnetic atom more, so K = 0.319 MJ/m³, to within about 0.001 from the k-points and how they are summed.", "In meV per magnetic atom, the energy along a less that along c is made of +0.224 from spin–orbit coupling in second variation with smearing, +0.000 from removing the smearing and −0.130 from the dipolar fields between the atoms (without a sample's shape). Half the change in each element's spin–orbit energy is Zr +0.212, Mn −0.011, Pd +0.019. That splits what two elements cause together equally between them, and would add up to the first part if second order were exact.", "Orbital moments are means over a site's atoms, projected on orthogonalised (Löwdin) atomic orbitals, in second variation, and positive where parallel to the atom's spin.", "The dipolar part is summed over the spin density of the run without spin–orbit coupling. It leaves out each atom's field on itself, taking an atom to be all the points that lie nearest to it.", "In its projected form, r²SCAN sees the spin density only along the direction that is being tested, so a tilt of the spins away from that direction has no exchange field.", "The finest k-mesh has 1,152 points. The directions' energies are summed on it by tetrahedra, which have no smearing but converge more slowly with the k-mesh. The density, the spin and orbital moments and the elements' shares have a Gaussian smearing of 0.1 eV. The PAW data and the cutoff, of 528 eV, are the defaults of the DFT code.", "The remaining notes are on the crystal's structure and ground state.", "The crystal's relaxation moved far from the starting structure.", "The magnetic order is undecided, since the lowest states are too close to rank with confidence."]}, "run_times": {"this_property": ["r²SCAN single point (20 atoms, 144 k-points, spin-polarised): 82 s on 8 vCPUs (Intel Xeon).", "NumPy and SciPy, dipolar sum over the spin density: 27 s on 8 vCPUs (Intel Xeon).", "r²SCAN single point with force-theorem magnetic anisotropy, continued from the converged state, 2 runs (20 atoms, 144 k-points, spin-polarised): 2.9 min and 10 min (1,152-point k-mesh for the non-self-consistent bands) on 8 vCPUs (Intel Xeon).", "Together these used 2.0 vCPU-hours."]}}